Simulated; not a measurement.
{"property": "segregation of a dopant, solute or vacancy to a planar fault", "host": "Ge", "host_structure": "hexagonal-diamond", "fault": "I3 (T2) stacking fault on (0 0 0 1)", "guest": "Hf on a site of Ge, neutral", "series": ["Guests on sites of Ge at the I3 (T2) stacking fault on (0 0 0 1) in hexagonal-diamond Ge"], "definition": "A segregation energy is that of the cell with the guest at a site, less that with it at the reference, 11.9 Å from the fault's middle. A negative one means that the fault binds the guest. The record is for this charge alone, which needn't be the stable one.", "method": "r²SCAN in VASP 6.6.1, with plane waves and PAW, in a fixed periodic cell of 192 sites, in which the faults lie 26 Å apart and the guest 13.9 Å from its images. The learned potential PET-MAD, which knows no charge, relaxed 24 starts, with the guest or its neighbours pushed off each site. r²SCAN relaxed every atom, from each ideal site, shaken and without symmetry. It took the PAW files Ge and Hf_sv_GW, and our own optimiser moved the atoms. Any Bader charges are critic2's, on VASP's grid, and any moments are within the PAW spheres. The plane waves had a cutoff of 390 eV, with Gaussian smearing of 0.01 eV, and energies are taken to zero width. The k-mesh was 2×2×1, shifted off Γ. Each final structure was run with and without spin, unless it had closed shells and a gap of over 0.4 eV, and the lower state kept. HSE06 and PBEsol repeated the main sites as single points on r²SCAN's structures, at 390 and 390 eV. The structures were scaled by 1.004 for PBEsol, which brings the pure host to that functional's own volume. HSE06 began from r²SCAN's spin, at the one k-point (¼, ¼, ¼) and with a coarser grid for the orbitals, and its energies add r²SCAN's change from those to its own mesh and grid. There is no spin–orbit coupling, and no vibration or temperature. Neighbours are listed out to 2.99 Å, or to 1.22 times the nearest one's distance if that is more. The clean fault's and the perfect crystal's values are from smaller cells, with their own meshes and cutoffs.", "known_errors": "No segregation energy has been checked against a measurement. Wider or longer cells moved ten guests' energies by 0.003 eV (3%) on average, and at most by 0.019. A search with about three times the starts, and harder shakes, changed one of 32 cases drawn at random by over 0.01 eV: an interstitial H, by 0.08. None of those guests had a lone pair. Any checks and tests that are quoted were made in another program, our DFT code, on like cells. On 33 cases in semiconductors, the two programs' segregation energies differed on average by 0.005 eV (2%) in r²SCAN and 0.004 (2%) in HSE06, and at most by 0.04 of 1.5 eV.", "segregation_energy_on_the_site_nearest_the_fault's_middle_eV": {"r2SCAN": 0.103, "HSE06": 0.093, "PBEsol": 0.107}, "lowest_site_near_the_fault": {"height_ang": -5.35, "segregation_energy_eV": {"r2SCAN": 0.088, "HSE06": 0.079, "PBEsol": 0.088}}, "sites": [{"height_ang": -1.24, "segregation_energy_eV": {"r2SCAN": 0.103, "HSE06": 0.093, "PBEsol": 0.107}, "r2SCAN": {"without_the_guest": {"stacking": "hexagonal", "neighbours_ang": "3 Ge at 2.453, 1 Ge at 2.477"}, "neighbours_ang": "1 Ge at 2.590, 3 Ge at 2.600", "move_off_the_site_ang": 0.03, "bader_charge_e": 1.5, "gap_on_a_mesh_that_misses_the_band_edges_eV": 0.7}}, {"height_ang": -2.07, "segregation_energy_eV": {"r2SCAN": 0.148, "HSE06": 0.133, "PBEsol": 0.162}, "r2SCAN": {"without_the_guest": {"stacking": "cubic", "neighbours_ang": "4 Ge at 2.453"}, "neighbours_ang": "3 Ge at 2.599, 1 Ge at 2.610", "move_off_the_site_ang": 0.06, "bader_charge_e": 1.5, "gap_on_a_mesh_that_misses_the_band_edges_eV": 0.66}}, {"height_ang": -4.52, "segregation_energy_eV": {"r2SCAN": 0.146}, "r2SCAN": {"without_the_guest": {"stacking": "cubic", "neighbours_ang": "4 Ge at 2.453"}, "neighbours_ang": "3 Ge at 2.598, 1 Ge at 2.609", "move_off_the_site_ang": 0.05, "bader_charge_e": 1.5, "gap_on_a_mesh_that_misses_the_band_edges_eV": 0.66}}, {"height_ang": -5.35, "segregation_energy_eV": {"r2SCAN": 0.088, "HSE06": 0.079, "PBEsol": 0.088}, "r2SCAN": {"without_the_guest": {"stacking": "hexagonal", "neighbours_ang": "3 Ge at 2.453, 1 Ge at 2.474"}, "neighbours_ang": "1 Ge at 2.586, 3 Ge at 2.600", "move_off_the_site_ang": 0.03, "bader_charge_e": 1.5, "gap_on_a_mesh_that_misses_the_band_edges_eV": 0.72}}, {"height_ang": -11.12, "segregation_energy_eV": {"r2SCAN": -0.001}, "r2SCAN": {"without_the_guest": {"stacking": "hexagonal", "neighbours_ang": "3 Ge at 2.454, 1 Ge at 2.472"}, "neighbours_ang": "1 Ge at 2.594, 3 Ge at 2.602", "move_off_the_site_ang": 0.01, "bader_charge_e": 1.5, "gap_on_a_mesh_that_misses_the_band_edges_eV": 0.73}}, {"height_ang": 11.95, "role": "the reference", "stands_at_eV": 0.0, "r2SCAN": {"without_the_guest": {"stacking": "hexagonal", "neighbours_ang": "3 Ge at 2.454, 1 Ge at 2.472"}, "neighbours_ang": "1 Ge at 2.594, 3 Ge at 2.602", "move_off_the_site_ang": 0.01, "bader_charge_e": 1.5, "gap_on_a_mesh_that_misses_the_band_edges_eV": 0.75}}], "change_in_the_fault's_energy_for_each_percent_of_those_sites_mJ_per_m2": {"about": "It's an estimate for dilute guests spread at random, with no segregation. One part sums the energies on the 8 atomic planes of Ge nearest the fault, and is uncertain by about 0.5, from the reference alone. The other is from the fault's own stress, as each per cent changes the lattice by +0.21%, taken as alike along all axes.", "r2SCAN": 9.2, "its_parts": {"from_the_sites": 11.2}}, "relaxation_volume_at_the_reference_from_the_cell's_pressure_r2SCAN_ang3": 14.4, "clean_fault_r2SCAN": {"energy_mJ_per_m2": -93.2, "expansion_along_the_normal_ang": -0.052, "volume_for_each_site_ang3": 22.84}, "perfect_crystal_r2SCAN": {"space_group": "P6_3/mmc (194)", "unstrained_cell_to_which_the_indices_refer": {"a_ang": 4.0, "b_ang": 4.0, "c_ang": 6.608, "alpha": 90.0, "beta": 90.0, "gamma": 120.0}, "bulk_modulus_at_fixed_shape_and_sites_GPa": 74, "unstrained_gap_on_its_own_denser_mesh_eV": 0.1}, "structures_r2SCAN": {"about": "The atoms are those nearest the guest, in Å from it, with z along the fault's normal.", "cell_ang": [[11.999, -6.927, 0.0], [0.0, 13.855, 0.0], [0.0, 0.0, 26.379]], "at_a_height_of_-1.24_ang": ["Hf 0.000 0.000 0.000", "Ge 0.001 0.000 2.590", "Ge 0.001 2.433 -0.919", "Ge 2.107 -1.216 -0.918", "Ge -2.107 -1.217 -0.918", "Ge -4.038 -0.007 -0.033", "Ge 2.014 3.501 -0.033", "Ge 4.039 -0.006 -0.033", "Ge -2.025 -3.494 -0.033", "Ge 2.027 -3.494 -0.034", "Ge -2.012 3.502 -0.034", "Ge -2.020 -1.167 3.321", "Ge 0.002 2.336 3.320", "Ge 2.024 -1.167 3.320", "Ge -2.030 -1.172 -3.356", "Ge 0.000 2.344 -3.356", "Ge 2.030 -1.172 -3.356"], "at_the_reference": ["Hf 0.000 0.000 0.000", "Ge -0.003 -0.001 2.594", "Ge 2.122 1.225 -0.877", "Ge -0.002 -2.450 -0.877", "Ge -2.124 1.223 -0.877", "Ge 2.025 3.498 0.015", "Ge 4.042 0.005 0.015", "Ge -2.018 -3.505 0.014", "Ge 2.014 -3.507 0.014", "Ge -4.045 0.005 0.015", "Ge -2.031 3.498 0.015", "Ge 2.035 1.175 -3.326", "Ge -0.002 -2.353 -3.327", "Ge -2.039 1.175 -3.327", "Ge 2.013 1.162 3.358", "Ge -0.003 -2.330 3.359", "Ge -2.020 1.163 3.358", "Ge -0.001 -0.001 -4.089"]}, "run_times": ["r²SCAN relaxation of the perfect crystal, in VASP (4 atoms): 275 s on 16 vCPUs (AMD EPYC).", "r²SCAN relaxation of a fault, with single points of it and of the perfect crystal, in VASP (16 atoms): 257 s on 32 vCPUs (AMD EPYC).", "a search of a guest's sites and forms on the learned potential PET-MAD (192 atoms): 142 s on 16 vCPUs (AMD EPYC).", "r²SCAN runs of the wide cell without a guest, in VASP, 2 runs (192 atoms): 570 to 2,757 s each on 32 vCPUs (AMD EPYC, Intel Xeon).", "r²SCAN relaxation and single point of a guest at one site, in VASP, 6 runs (192 atoms): 1,284 to 2,516 s each on 32 vCPUs (AMD EPYC, Intel Xeon).", "HSE06 single points on r²SCAN's structures, in VASP, 4 runs (192 atoms): 2,688 to 3,447 s each on 32 vCPUs (AMD EPYC, Intel Xeon).", "PBEsol search for the perfect crystal's volume, in VASP (4 atoms): 21 s on 16 vCPUs (AMD EPYC).", "PBEsol single points on r²SCAN's structures, in VASP, 4 runs (192 atoms): 668 to 2,072 s each on 32 vCPUs (AMD EPYC)."]}